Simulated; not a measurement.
{"formula": "Zr2AsSe6", "space_group": "C2/m", "property": "Bader charges", "method": {"name": "r²SCAN+rVV10, with Bader's analysis of the density", "program": "our DFT code", "known_error": "In our tests on over 100 crystals, our DFT code's and VASP's mean charges of an element differed by 0.01 e in the median, and by about 0.3 e at most, in perchlorates, where our DFT code's match a calculation with all the electrons."}, "notes": ["Sites are numbered by element in the order of the structure's list, and are given only where an element's atoms differ by 0.05 e or more.", "A Bader charge is not an oxidation state: in a salt it's usually smaller, and in an alloy it also counts how the atoms share the space.", "Our own script averages the atoms' charges, and gives any maximum of the density on a bond between two like atoms of a non-metal or metalloid to those atoms.", "Electrons between the atoms, as in an electride, count as an atom's unless the density has a maximum there."], "structure": {"cell": {"a": 16.984, "b": 3.701, "c": 7.485, "beta": 103.37}, "sites": [["Zr", "4i", 0.3335, 0, 0.6618], ["As", "2a", 0, 0, 0], ["Se", "4i", 0.1606, 0, 0.0793], ["Se", "4i", 0.1705, 0, 0.6007], ["Se", "4i", 0.4969, 0, 0.7455]], "relaxed_in": "r²SCAN+rVV10", "starting_structure": "a guess, made by putting other elements into a known structure and scaling its cell"}, "values": {"mean_charges_e": {"Zr": 2.01, "As": 0.67, "Se": -0.78}, "charges_of_unlike_sites_e": {"Se1": -0.79, "Se2": -1.0, "Se3": -0.55}, "mean_basin_volumes_Å3": {"Zr": 13.2, "As": 16.3, "Se": 31.0}}, "ground_state": {"method": "r²SCAN+rVV10", "program": "our DFT code", "energy_above_hull_meV_per_atom": 108, "magnetic_order": "none"}, "run_times": {"this_property": ["Our DFT code, r²SCAN+rVV10 single point with Bader charges (9 atoms, 450 k-points): 19 s on 16 vCPUs (AMD EPYC)."]}}